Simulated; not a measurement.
{"film": "amorphous InGaZnO₄ of low density (5.24 g/cm³)", "defect": "one F in place of an O", "series": "F atoms in place of O in amorphous InGaZnO₄ of low density (5.24 g/cm³), from site to site", "method": "Plane-wave PAW DFT in our DFT code, at the one k-point (¼, ¼, ¼) and at the film's own fixed lattice. r²SCAN found the structures, with the middle of a smooth cutoff at 330 eV in the searches and then at 540 eV. HSE06, DD-PBE0 and HISS are single points at those structures, at 510 eV. DD-PBE0 has 1/ε∞ = 0.307 of exact exchange, by the film's calculated ε∞, and HISS is a double range-separated hybrid. An even number of electrons was relaxed without spin, and then tested for a lower magnetic state in r²SCAN, but not in the hybrids. \"HSE06, relaxed\" is no single point, but has each structure converged again in HSE06. At each charge DFT relaxed starting structures about the site. Where a first round of those gave a form of the wanted sort, with an even number of electrons, a learned potential proposed more. The lowest form of that sort was taken, which needn't be the lowest in the cell. Where hops were searched, it then settled, step by step, into any lower minimum that it reaches with its charge kept, either over less than 0.2 eV or, if that minimum is no hop away, by a way no higher than its lowest hop. The film wasn't annealed about it. At +1 it's the ion F⁻ at the chosen O's site, or within 2.5 Å of it. At −1, r²SCAN searched for a form that traps two further electrons on metals, of which one lies within 4.2 Å of that site or of the ion. Where there is none, or the level (+1/−1) lies over the conduction edge, it's a shallow donor as far as this search shows, and any such trap is at most metastable. Its starts had the ion at or beside its site, so that form and level are for an ion that has had no time to diffuse away. Parting into a neutral vacancy and a distant ion is often lower, and is estimated apart, where both were calculated. That adds the vacancy's formation energy to that of the added ion that is its cell's lowest in r²SCAN, with no interaction or barrier. Charge 0 wasn't searched, since all three traps of one electron that we tested gave it to the band in a larger cell. A hop moves the defect by over 1.5 Å, or changes which anions are bonded to each other. It keeps its charge all the way, and in r²SCAN has a barrier back of at least 0.15 eV. Ways on which the charge leaves for a band weren't aimed at, and don't count. A move of under 2.5 Å counts only if the ion both loses a metal and gains one. Changing places with an O was hardly searched. A hop may only cross the void that it's in, and leaving that can take several times as much, so the lowest doesn't show how mobile it is. Its hops were aimed at places between the film's atoms. Most leave its own site vacant, though an O may move in. Those by way of a second vacancy, which may be far lower, weren't searched. A hop's barrier is r²SCAN's highest saddle over the start, with no zero-point energy or correction for images. Where it has several, those within 0.1 eV of that one were tested too, and some lower ones, as where its prefactor is large. Its rate adds the waiting time over any of them that lengthens the wait by a quarter or more in some method. An untested one may still be the slowest. A rate is along that one way, and counts no time in any minimum but the start. A hop's end may fall further. A single hop may be undone, so these aren't the activation energies of diffusion. Climbing-image nudged elastic bands (NEBs) ran towards the likeliest neighbouring minima. A saddle was sought at each hump, and any that converged was relaxed down both sides, until saddles, or NEBs with no hump, joined the two ends, or a few rounds had run. The lowest hops found are given, with each sort of end in turn. Rates are from harmonic transition-state theory with quantum modes and no thermal expansion, times Skodje and Truhlar's tunnelling factor for a parabolic barrier. A prefactor is one saddle's rate divided by exp(−barrier/kT), so it includes the zero-point energy, which the barrier leaves out. Every method's rate has r²SCAN's prefactor, in which any other mode within 15 cm⁻¹ of zero counts as 15. The modes are the whole cell's, at the lower cutoff. Structures and charges are r²SCAN's. A way that was still unjoined after a few rounds of NEBs was dropped, unless those put it under every joined hop, in which case more were run. In, Ga and Zn count as bonded to O, F or N within 2.65, 2.35 and 2.5 Å, and to Cl within 0.35 more. Two anions are bonded within 2.1 Å, or 2.3 with Cl. A metal's count of O leaves out an added O₂. Its bond to O is broken or made if it passes that length by 0.15 Å on both sides.", "film's_making": "The film is modelled by 8 cubic, periodic and stoichiometric cells of 168 atoms, with no surface and no hydrogen of their own. A learned potential cooled each from a melt, at 10 K/ps from 1,900 to 700 K, in a swollen box that it then released, which left it less dense, with wider voids. r²SCAN relaxed the cells to zero pressure, though a cube keeps a shear stress of about 1 GPa, and aged them: it put a vacancy (neutral, and +2) or a proton at each O, or a hydride beside each metal atom, relaxed, undid that and relaxed again, and kept any form that was over 0.04 eV lower with no O–O or metal–metal bond. A wider search can still find lower ones. A sputtered or ALD film isn't made so, and its structure may differ.", "known_errors": "At 14 sites of seven such defects in two compositions, r²SCAN's search was repeated with about twice the starts and paths. Two, of F and Cl in an O's place, found lower starts and hadn't ended. Of the others' 14 lowest barriers, eight stayed within 0.05 eV, and six fell, by 3 to 23%, so a lower hop is often missed. Converged again in cells four times as large, in r²SCAN at the lower cutoff, 13 barriers moved by 0.06 eV (root mean square; 4% of their mean), and one of them by about 20%. Another, which moves 26 atoms, didn't converge there. At the same structures, 94 r²SCAN barriers, none of them O₂'s, differed in VASP by 0.05 eV (root mean square; 4% of their mean), and the oxide ion's by 9%. Against the RPA at the same structures, 131 barriers of F, Cl, N₂ and the oxide ion differed by 8% in r²SCAN, 4% in HSE06, 5% in DD-PBE0 and 14% in HISS (root mean squares, over their mean of 1.3 eV). These defects' prefactors weren't tested, and nor was the harmonic approximation.", "lab_check": "We know of no measured barrier or rate that is surely this defect's, so these values are unchecked.", "cell": {"atoms": "In24 Ga24 Zn24 O96", "side_Å": 13.47, "film's_density_g/cm³": 5.24}, "site": "cell 3, site 140 (Ga2Zn), an O that was chosen at random, apart from its cell's others", "charges": [{"charge": "+1", "start": {"it_is": "a fluoride ion", "its_anions": [{"atom": "F", "its_metals_(and_how_many_O_each_has)": "Ga at 1.83 Å (3 O), Zn at 2.12 Å (3 O)", "Bader_charge_e": -0.78}]}, "search": "18 relaxations at neighbouring places, 20 NEBs and 21 saddles, some of which may be the same", "hops": [{"hop": "F moves to another place", "its_move_Å": 2.55, "its_metals": {"kept": "Zn", "lost": "Ga", "gained": "Zn"}, "from_its_site_at_the_start_and_the_end_Å": [0.4, 2.9], "an_O_ends_within_1_Å_of_where_it_was": true, "saddles_on_the_way": 4, "film's_change": {"furthest_move": "F by 2.55 Å", "move_over_0.5_Å": "1 F, 3 O, 2 Zn and 1 Ga", "bonds_broken": "2 In–O and 1 Zn–O", "bonds_made": "1 Ga–O and 2 Zn–O"}, "saddle": {"its_unstable_mode_moves_most": "F", "its_anions": [{"atom": "F", "its_metals_(and_how_many_O_each_has)": "Zn at 1.88 Å (3 O)", "Bader_charge_e": -0.79}], "atoms_within_3.5_Å_of_the_moving_F_xyz": "F 0.00 0.00 0.00; Zn 1.77 -0.60 0.16; O 1.05 -2.14 1.25; Ga -0.24 -1.45 2.33; O -1.63 -0.28 2.44; O 2.86 0.68 1.16; O 2.83 -1.49 -1.20; Ga -3.05 0.50 1.52; O 0.43 2.32 2.52", "imaginary_wavenumber_cm⁻¹": 92}, "end": {"it_is": "a fluoride ion", "its_anions": [{"atom": "F", "its_metals_(and_how_many_O_each_has)": "Zn at 1.97 Å (3 O), Zn at 2.00 Å (4 O)", "Bader_charge_e": -0.79}]}, "end_over_the_start_eV": {"r²SCAN": -0.13, "HSE06": -0.32, "DD-PBE0": -0.27, "HISS": -0.21, "HSE06, relaxed": -0.3}, "barrier_eV": {"r²SCAN": 0.48, "HSE06": 0.33, "DD-PBE0": 0.4, "HISS": 0.52, "HSE06, relaxed": 0.36}, "barrier's_range_across_methods": {"eV": 0.19, "percent_of_their_mean": 45}, "repeats": [{"method": "Exact exchange with RPA correlation in our DFT code, on r²SCAN's orbitals, with a screening cutoff of 200 eV and at the same k-point and structures. The program warns of so coarse a mesh, but in one InGaZnO₄ cell a 2×2×2 one moved a level and two barriers of vacancies or H by under 0.01 eV (about 1% of a barrier).", "barrier_eV": 0.39}], "zero-point_change_eV": -0.04, "other_saddles_that_slow_it": [{"over_r²SCAN's_highest_eV": {"r²SCAN": -0.04, "HSE06": 0.02, "DD-PBE0": -0.04, "HISS": -0.14}, "imaginary_wavenumber_cm⁻¹": 41, "zero-point_change_eV": -0.01, "prefactor_THz": {"100 °C": 8.6, "250 °C": 8.2, "400 °C": 8.1}}, {"over_r²SCAN's_highest_eV": {"r²SCAN": -0.09, "HSE06": -0.04, "DD-PBE0": -0.07, "HISS": -0.08}, "imaginary_wavenumber_cm⁻¹": 62, "zero-point_change_eV": -0.03, "prefactor_THz": {"100 °C": 5.3, "250 °C": 4.7, "400 °C": 4.5}}], "rates": {"100 °C": {"prefactor_THz": 8.0, "log10_of_the_rate_per_second": {"r²SCAN": 6.3, "HSE06": 7.9, "DD-PBE0": 7.3, "HISS": 5.9, "HSE06, relaxed": 7.6}, "range_in_decades": 2.1}, "250 °C": {"prefactor_THz": 6.5, "log10_of_the_rate_per_second": {"r²SCAN": 8.0, "HSE06": 9.2, "DD-PBE0": 8.8, "HISS": 7.7, "HSE06, relaxed": 8.9}, "range_in_decades": 1.4}, "400 °C": {"prefactor_THz": 6.0, "log10_of_the_rate_per_second": {"r²SCAN": 9.0, "HSE06": 9.9, "DD-PBE0": 9.5, "HISS": 8.8, "HSE06, relaxed": 9.7}, "range_in_decades": 1.1}}, "notes": ["Its rates count the other saddles given too, while the barrier and the prefactor beside them are those of r²SCAN's highest alone. A height over it is from single points at both saddles, as the search left them, with spin tested only at a narrow gap. Relaxed HSE06 takes HSE06's."]}], "barriers_of_the_other_hops_that_were_found,_in_r²SCAN_at_the_lower_cutoff_eV": [1.32, 2.14, 2.5], "notes": ["r²SCAN's search also met a minimum 0.61 eV under the start, with the defect 3.6 Å away and 6 of the atoms moved by over 0.5 Å."]}], "note_on_the_runs": "A run of rough relaxations has up to four, with the time of all and the steps of the longest.", "run_times": ["rough r²SCAN relaxations of a search, in our DFT code, 5 runs (168 atoms): 623 to 3,162 s each on 4 vCPUs (AMD EPYC, Intel Xeon).", "rough r²SCAN bands, with their saddles and descents, in our DFT code, 20 runs (168 atoms): 538 to 15,379 s each on 4 vCPUs (AMD EPYC, Intel Xeon).", "r²SCAN saddle search and single point, in our DFT code (168 atoms): 316 s on 8 vCPUs (AMD EPYC).", "single points in HSE06, DD-PBE0, HISS, with the search for lower states, in our DFT code, 2 runs (168 atoms): 43 to 66 s each on one H100.", "HSE06 saddle search and single point, in our DFT code (168 atoms): 44 s on one H100.", "r²SCAN relaxation and single point, in our DFT code (168 atoms): 615 s on 8 vCPUs (Intel Xeon).", "HSE06 relaxation and single point, in our DFT code (168 atoms): 32 s on one H100.", "the whole cell's rough r²SCAN force constants, by finite differences, in our DFT code, 4 runs (168 atoms): 230 to 258 s each on one H100.", "single point with r²SCAN, then the RPA, in our DFT code, 2 runs (168 atoms): 344 to 347 s each on one H100.", "single points in r²SCAN, HSE06, DD-PBE0, HISS, with the search for lower states, in our DFT code, 3 runs (168 atoms): 55 to 100 s each on one H100."]}